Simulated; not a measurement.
{"formula": "YPtB4", "space_group": "I4/mmm", "property": "plasma frequency and Fermi velocity", "method": {"name": "r²SCAN", "program": "The DFT code and BoltzTraP2 26.3.1", "known_error": "In our tests on 28 metals, its plasma frequencies missed the measured ones by 13% in the median and were mostly too high, most of all in the magnets Fe and FeSn, at 1.7 and 2.6 times the measured."}, "notes": ["BoltzTraP2 interpolated the bands from 94 irreducible k-points. The sums over the Fermi surface are at 300 K, without spin–orbit coupling. The plasma frequency is Drude's, unscreened. All electrons are taken to have one mean free path λ, which isn't calculated. Correlations that make electrons heavier are left out."], "values": {"plasma_frequency_eV": 2.65, "rms_fermi_velocity_1e5_m_per_s": 4.2, "resistivity_times_mean_free_path_1e-16_ohm_m2": 31.2, "lowest_plasma_frequency_eV": 2.48, "highest_plasma_frequency_eV": 2.95, "resistivity_times_mean_free_path_along_best_axis_1e-16_ohm_m2": 25.9, "resistivity_times_mean_free_path_along_worst_axis_1e-16_ohm_m2": 34.7}, "structure": {"cell": {"a": 7.868, "c": 8.599}, "sites": [["Y", "4d", 0, 0.5, 0.25], ["Y", "4e", 0, 0, 0.2946], ["Pt", "8i", 0.2417, 0, 0], ["B", "16l", 0.2366, 0.3931, 0], ["B", "16m", 0.2399, 0.2399, 0.1533]], "relaxed_in": "r²SCAN", "starting_structure": "a guess, made by putting other elements into another crystal's structure, and relaxing or resizing it with learned potentials"}, "ground_state": {"method": "r²SCAN", "program": "dft", "energy_above_hull_meV_per_atom": 0, "magnetic_order": "none"}, "notes_on_the_results": {"notes": ["The plasma frequency is 2.48 eV in the ab plane and 2.95 along c, with a root mean square of 2.65. On their own k-mesh, these sums have 0.17 states per eV and atom at the Fermi level.", "The resistivity times λ is 34.7 × 10⁻¹⁶ Ω m² in the ab plane and 25.9 along c, with a harmonic mean of 31.2."]}, "run_times": {"this_property": ["r²SCAN single point with band energies, 3 runs (24 atoms, 192 k-points): from 8 s (bands at 40 k-points) to 30 s (bands at 320 k-points) on 16 vCPUs, summing to 51 s.", "BoltzTraP2, band interpolation and Boltzmann transport, 2 runs (24 atoms): 3 s (5 bands, 40 irreducible k-points) and 4 s (6 bands, 94 irreducible k-points) on 4 vCPUs (AMD EPYC).", "Together these used 14 vCPU-minutes."]}}